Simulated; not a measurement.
{"subject": "Diffusion of O along the Σ9 (221)[1-10] symmetric tilt boundary of Au (fcc)", "series": ["Solutes and the host's own atoms diffusing along the Σ9 (221)[1-10] symmetric tilt boundary of Au (fcc), in which the moving element changes", "Diffusion of O along grain boundaries of Au (fcc), in which the boundary changes", "Diffusion of O along the Σ9 (221)[1-10] symmetric tilt boundary of metals, in which the host changes"], "method": "Plane-wave PAW r²SCAN, at a cutoff of 540 eV, with no spin–orbit coupling, zero-point energy, tunnelling or entropy. The periodic cell has 114 sites and one defect, 8.7 Å from its images. Its size is fixed, as are the atoms at its second boundary, 13.4 Å away. The perfect crystal's cell has 108 sites, and meshes that are about as dense. A learned potential proposed the defect's forms and the hops between them, some of several atoms at once, within about 4.5 Å of the boundary. An optimiser of ours then relaxed on r²SCAN's forces the forms that might be lowest, and the forms and saddles of the lowest routes, aiming at 0.03 eV/Å, on 5 k-points and with a Gaussian smearing of 0.25 eV. Those runs had no spin. Hops in which atoms pass from site to site in a ring round the cell were left out. Each relaxed hop was traced from end to end, in steps that move no atom by more than about 1 Å, so a short one may have no points but its ends and its top. No frequencies were calculated. Each energy is a single point on 28 k-points, with a search for lower electronic states, extrapolated from a smearing of 0.15 eV. There the program solves a few k-points and interpolates to the rest, and the search's trials take a coarser mesh. The other methods are such single points on r²SCAN's deciding structures, on 28 k-points, scaled to their own volume of Au: PBEsol (510 eV, lengths × 0.9893) and RPBE (510 eV, lengths × 1.0183). Lengths, charges and moments are r²SCAN's. A route is a chain of hops that carries O on without end, at least partly along the named direction, and its migration barrier is its highest point over that defect's lowest form. Each activation energy counts from the lowest state in its own cell, so where the boundary binds the mover it can have a higher one than the crystal and still carry more. An activation energy adds the cost of forming that defect from the lowest state of O in the same cell, with the host's atoms taken from or given to the perfect crystal. O was made to travel only as an interstitial.", "known_errors": "In random cases without a gap, a second search, twice as hard and on another potential, changed the easiest direction's value by 0.03 eV on average (2% of the mean value), and by over 0.1 eV in 4 of 32, and the other direction's by 0.02 eV on average (1% of the mean value), and by over 0.1 eV in 3 of 32. In tests, mostly of metals' grain boundaries, a new search in a cell of about twice the area changed the easiest direction's value by 0.15 eV on average (8% of the mean value), and by over 0.1 eV in 7 of 12, and the other direction's by 0.13 eV on average (6% of the mean value), and by over 0.1 eV in 3 of 11. One ordered boundary or interface at 0 K isn't a real one, which is more disordered and has many routes.", "lab_check": "This sort missed its lab check, of activation energies in metals. Differences between guests in one metal were off by 0.41 eV, or 148% of their measured size. Differences between metals' self-diffusion were off by 0.50 eV, or 54% of their measured size. Most guests' measurements are of the triple product, which includes segregation, and were compared with the route's top over the guest in the perfect crystal. The median of three of our higher-energy boundaries stood for a polycrystal. Each was taken in its easiest direction, though a real polycrystal needs the harder ones too.", "clean_boundary": {"method": "r²SCAN", "crystal": "fcc", "sigma": 9, "disorientation_deg": 38.94, "energy_J_m2": 0.301, "excess_volume_A": 0.35, "work_of_separation_J_m2": 1.64, "roomiest_hole_radius_A": 2.25, "roomiest_hole_radius_in_the_bulk_A": 2.06, "repeat_in_coincidence_cells": 1, "found_by": "A search of 3,316 trials on interatomic potentials, ranked by the learned PET-MAD, varied the grains' slide, the boundary's number of atoms and its repeat, at the crystal's composition. r²SCAN relaxed the lowest candidates, and this is the lowest of those that ended soundly, or the simplest that ties with it."}, "in_the_perfect_crystal": [{"defect": "O on a site", "searched": {"PET-MAD": {"starts": 5, "forms": 1}, "r²SCAN": {"forms": 1}}, "forms": [{"form": "A", "O": {"neighbours_A": {"Au": [2.16, 2.16, 2.17]}, "next_atom_beyond_those_A": 3.16, "Voronoi_volume_A3": 16.8, "from_the_nearest_Au_site_A": 1.29, "Bader_charge_e": -0.84}, "over_the_lowest_form_eV": {"r²SCAN": 0.0}}], "lowest_form_over_the_lowest_state_of_O_here_eV": {"r²SCAN": 0.04, "PBEsol": 0.0, "RPBE": 0.0}}, {"defect": "O as an interstitial", "searched": {"PET-MAD": {"starts": 23, "forms": 2, "paths": 8}, "r²SCAN": {"forms": 2, "paths": 6}}, "forms": [{"form": "A", "O": {"neighbours_A": {"Au": [2.14, 2.14, 2.14, 2.15]}, "next_atom_beyond_those_A": 3.41, "Voronoi_volume_A3": 13.9, "Bader_charge_e": -0.89}, "over_the_lowest_form_eV": {"r²SCAN": 0.0}}, {"form": "B", "O": {"neighbours_A": {"Au": [2.3, 2.3, 2.3, 2.31, 2.31, 2.31]}, "next_atom_beyond_those_A": 3.54, "Voronoi_volume_A3": 12.2, "Bader_charge_e": -0.92}, "over_the_lowest_form_eV": {"r²SCAN": 0.53}}], "lowest_form_over_the_lowest_state_of_O_here_eV": {"r²SCAN": 0.0, "PBEsol": 0.03, "RPBE": 0.05}, "main_hops": [{"hop": 1, "between_forms": ["A", "B"], "atoms_that_move_A": [["O", 1.79]], "O_at_the_top": {"neighbours_A": {"Au": [2.15, 2.16, 2.17]}, "next_atom_beyond_those_A": 2.54, "Voronoi_volume_A3": 12.6, "Bader_charge_e": -0.9}, "top_over_its_two_ends_eV": {"r²SCAN": [0.57, 0.04]}, "top_over_the_lowest_form_eV": {"r²SCAN": 0.57}}], "lowest_route_in_any_direction": {"hops_in_a_repeat": 2, "repeat_A": 2.91, "highest_hop": 1, "migration_barrier_eV": {"r²SCAN": 0.57, "PBEsol": 0.6, "RPBE": 0.51}}}], "at_the_boundary": [{"defect": "O on a site", "searched": {"PET-MAD": {"starts": 22, "forms": 7}, "r²SCAN": {"forms": 5}}, "forms": [{"form": "A", "O": {"height_A": 1.45, "neighbours_A": {"Au": [2.19, 2.19, 2.2, 2.49]}, "next_atom_beyond_those_A": 3.13, "Voronoi_volume_A3": 16.8, "from_the_nearest_Au_site_A": 1.19, "Bader_charge_e": -0.85}, "over_the_lowest_form_eV": {"r²SCAN": 0.0}}, {"form": "B", "O": {"height_A": 4.21, "neighbours_A": {"Au": [2.15, 2.15, 2.16]}, "next_atom_beyond_those_A": 3.08, "Voronoi_volume_A3": 16.9, "from_the_nearest_Au_site_A": 1.37, "Bader_charge_e": -0.84}, "over_the_lowest_form_eV": {"r²SCAN": 0.0}}, {"form": "C", "O": {"height_A": 0.12, "neighbours_A": {"Au": [2.13, 2.13, 2.14]}, "next_atom_beyond_those_A": 3.14, "Voronoi_volume_A3": 17.8, "from_the_nearest_Au_site_A": 1.46, "Bader_charge_e": -0.84}, "over_the_lowest_form_eV": {"r²SCAN": 0.06}}], "lowest_form_over_the_lowest_state_of_O_here_eV": {"r²SCAN": 0.38, "PBEsol": 0.42, "RPBE": 0.24}}, {"defect": "O as an interstitial", "searched": {"PET-MAD": {"starts": 69, "forms": 21, "paths": 186}, "r²SCAN": {"forms": 7, "paths": 5, "further_tops_looked_at": 19}}, "forms": [{"form": "A", "O": {"height_A": 0.09, "neighbours_A": {"Au": [2.17, 2.18, 2.18, 2.18]}, "next_atom_beyond_those_A": 3.36, "Voronoi_volume_A3": 15.2, "Bader_charge_e": -0.88}, "over_the_lowest_form_eV": {"r²SCAN": 0.0}}, {"form": "B", "O": {"height_A": 0.52, "neighbours_A": {"Au": [2.19, 2.26, 2.26, 2.45, 2.47]}, "next_atom_beyond_those_A": 3.11, "Voronoi_volume_A3": 14.2, "Bader_charge_e": -0.86}, "over_the_lowest_form_eV": {"r²SCAN": 0.06}}, {"form": "C", "O": {"height_A": 0.96, "neighbours_A": {"Au": [2.22, 2.23, 2.23, 2.4]}, "next_atom_beyond_those_A": 2.8, "Voronoi_volume_A3": 14.3, "Bader_charge_e": -0.87}, "over_the_lowest_form_eV": {"r²SCAN": 0.07}}, {"form": "D", "O": {"height_A": 3.25, "neighbours_A": {"Au": [2.17, 2.17, 2.18, 2.23]}, "next_atom_beyond_those_A": 3.22, "Voronoi_volume_A3": 14.1, "Bader_charge_e": -0.87}, "over_the_lowest_form_eV": {"r²SCAN": 0.16}}, {"form": "E", "O": {"height_A": 2.43, "neighbours_A": {"Au": [2.2, 2.28, 2.3, 2.43, 2.45]}, "next_atom_beyond_those_A": 2.98, "Voronoi_volume_A3": 13.8, "Bader_charge_e": -0.86}, "host_atoms_well_off_their_sites": 1, "over_the_lowest_form_eV": {"r²SCAN": 0.42}}], "lowest_form_over_the_lowest_state_of_O_here_eV": {"r²SCAN": 0.0, "PBEsol": 0.0, "RPBE": 0.0}, "main_hops": [{"hop": 1, "between_forms": ["B", "C"], "atoms_that_move_A": [["O", 1.45]], "O_at_the_top": {"height_A": 0.42, "neighbours_A": {"Au": [2.29, 2.31, 2.34, 2.52, 2.69, 2.72, 2.76, 2.78]}, "next_atom_beyond_those_A": 3.5, "Voronoi_volume_A3": 14.0, "Bader_charge_e": -0.85}, "top_over_its_two_ends_eV": {"r²SCAN": [0.1, 0.08]}, "top_over_the_lowest_form_eV": {"r²SCAN": 0.16}}, {"hop": 2, "between_forms": ["C", "C"], "atoms_that_move_A": [["O", 2.95]], "O_at_the_top": {"height_A": 0.69, "neighbours_A": {"Au": [2.21, 2.26, 2.3, 2.39]}, "next_atom_beyond_those_A": 2.75, "Voronoi_volume_A3": 14.6, "Bader_charge_e": -0.86}, "top_over_its_two_ends_eV": {"r²SCAN": [0.09, 0.09]}, "top_over_the_lowest_form_eV": {"r²SCAN": 0.17}}, {"hop": 3, "between_forms": ["E", "D"], "atoms_that_move_A": [["O", 1.04]], "O_at_the_top": {"height_A": 2.43, "neighbours_A": {"Au": [2.2, 2.28, 2.3, 2.43, 2.45]}, "next_atom_beyond_those_A": 2.98, "Voronoi_volume_A3": 13.8, "Bader_charge_e": -0.86}, "top": "Its higher end, as no barrier was found between the two.", "top_over_its_two_ends_eV": {"r²SCAN": [0.0, 0.26]}, "top_over_the_lowest_form_eV": {"r²SCAN": 0.42}}, {"hop": 4, "between_forms": ["B", "E"], "atoms_that_move_A": [["O", 3.08], ["Au", 1.02]], "O_at_the_top": {"height_A": 1.29, "neighbours_A": {"Au": [2.11, 2.11, 2.19]}, "next_atom_beyond_those_A": 2.67, "Voronoi_volume_A3": 14.1, "Bader_charge_e": -0.87}, "top_over_its_two_ends_eV": {"r²SCAN": [0.57, 0.2]}, "top_over_the_lowest_form_eV": {"r²SCAN": 0.63}}, {"hop": 5, "between_forms": ["C", "D"], "atoms_that_move_A": [["O", 3.07], ["Au", 1.0]], "O_at_the_top": {"height_A": 2.93, "neighbours_A": {"Au": [2.16, 2.25, 2.27, 2.4, 2.43]}, "next_atom_beyond_those_A": 2.8, "Voronoi_volume_A3": 13.2, "Bader_charge_e": -0.88}, "top_over_its_two_ends_eV": {"r²SCAN": [0.57, 0.49]}, "top_over_the_lowest_form_eV": {"r²SCAN": 0.65}}], "lowest_route_along_[1-10]": {"hops_in_a_repeat": 1, "repeat_A": {"[1-10]": 2.92, "[11-4]": 0.0}, "highest_hop": 2, "migration_barrier_eV": {"r²SCAN": 0.17, "PBEsol": 0.07, "RPBE": 0.2}}, "lowest_route_along_[11-4]": {"hops_in_a_repeat": 8, "repeat_A": {"[1-10]": 2.92, "[11-4]": 8.75}, "highest_hop": 5, "migration_barrier_eV": {"r²SCAN": 0.65, "PBEsol": 0.74, "RPBE": 0.62}}}], "result": {"in the perfect crystal": {"carried_in_r²SCAN_by": "O as an interstitial", "activation_energy_eV": {"r²SCAN": 0.57, "PBEsol": 0.62, "RPBE": 0.56}}, "along [1-10]": {"carried_in_r²SCAN_by": "O as an interstitial", "activation_energy_eV": {"r²SCAN": 0.17, "PBEsol": 0.07, "RPBE": 0.2}}, "along [11-4]": {"carried_in_r²SCAN_by": "O as an interstitial", "activation_energy_eV": {"r²SCAN": 0.65, "PBEsol": 0.74, "RPBE": 0.62}}, "segregation_energy_eV_negative_if_bound": {"r²SCAN": -0.38, "PBEsol": -0.55, "RPBE": -0.3}, "easiest_top_over_the_lowest_state_in_the_perfect_crystal_eV": {"r²SCAN": -0.21, "PBEsol": -0.48, "RPBE": -0.1}, "easiest_direction_less_the_perfect_crystal_eV": {"r²SCAN": -0.4, "PBEsol": -0.55, "RPBE": -0.37}, "agreement": "The methods agree on the sign. In r²SCAN, PBEsol and RPBE the activation energy is lower along the boundary. They span 0.18 eV, or 33% of the largest.", "with_the_segregation_energy_counted": {"about": "That difference plus the segregation energy is the change in the activation energy of the flux of O, while it's dilute and in equilibrium with the perfect crystal. A strongly bound one soon fills its sites, and then gains less.", "easiest_direction_less_the_perfect_crystal_eV": {"r²SCAN": -0.78, "PBEsol": -1.11, "RPBE": -0.67}, "agreement": "The methods agree on the sign. In r²SCAN, PBEsol and RPBE that flux has a lower activation energy along the boundary. They span 0.44 eV, or 40% of the largest."}, "log10_rates": {"about": "The common logarithm of (kT/h) exp(−E/kT), per second, with that activation energy as E. The prefactor is assumed, and entropies and correlation are left out, so it may be off by a few powers of ten.", "at_100_C": {"easiest direction": {"r²SCAN": 10.6, "PBEsol": 11.9, "RPBE": 10.2, "spread": 1.7}, "perfect crystal": {"r²SCAN": 5.2, "PBEsol": 4.5, "RPBE": 5.3, "spread": 0.8}}, "at_400_C": {"easiest direction": {"r²SCAN": 11.9, "PBEsol": 12.6, "RPBE": 11.6, "spread": 1.0}, "perfect crystal": {"r²SCAN": 8.9, "PBEsol": 8.5, "RPBE": 9.0, "spread": 0.5}}}}, "structures": {"of": "O as an interstitial, at the boundary, relaxed in r²SCAN", "cell_A": [[8.7493, 0.0, 0.0], [0.0, 8.7493, 0.0], [0.0, 0.0, 26.8131]], "boundary_at_z_A": 13.41, "symbols": "Au Au Au Au Au Au Au Au Au Au Au Au Au Au Au Au Au Au Au Au Au Au Au Au Au Au Au Au Au Au Au Au Au Au Au Au Au Au Au Au Au Au Au Au Au Au Au Au Au Au Au Au Au Au Au Au Au Au Au Au Au Au Au Au Au Au Au Au Au Au Au Au Au Au Au Au Au Au Au Au Au Au Au Au Au Au Au Au Au Au Au Au Au Au Au Au Au Au Au Au Au Au Au Au Au Au Au Au Au Au Au Au Au Au O", "lowest_form_A": [[2.19, 2.27, 0.62], [0.73, 4.65, 1.27], [2.19, 7.1, 1.82], [0.73, 2.72, 25.0], [2.19, 0.27, 25.54], [0.73, 6.65, 26.2], [5.1, 2.27, 0.62], [3.65, 4.65, 1.27], [5.1, 7.1, 1.82], [3.65, 2.72, 25.0], [5.1, 0.27, 25.54], [3.65, 6.65, 26.2], [8.02, 2.27, 0.62], [6.56, 4.65, 1.27], [8.02, 7.1, 1.82], [6.56, 2.72, 25.0], [8.02, 0.27, 25.54], [6.56, 6.65, 26.2], [0.73, 0.7, 2.49], [2.19, 3.15, 3.3], [0.73, 5.62, 3.96], [2.19, 8.05, 4.58], [0.72, 1.7, 5.3], [2.18, 4.14, 5.99], [0.72, 6.6, 6.66], [2.18, 0.29, 7.33], [0.72, 2.72, 8.05], [2.18, 5.11, 8.67], [0.7, 7.6, 9.35], [2.18, 1.28, 10.07], [0.72, 3.71, 10.87], [2.18, 6.15, 11.25], [0.72, 8.52, 12.1], [2.19, 2.1, 12.78], [0.52, 6.66, 14.13], [2.17, 3.95, 14.85], [0.69, 1.59, 15.23], [2.18, 8.05, 15.97], [0.72, 5.6, 16.76], [2.18, 3.1, 17.45], [0.72, 0.72, 18.07], [2.18, 7.05, 18.77], [0.72, 4.61, 19.47], [2.18, 2.18, 20.15], [0.72, 8.5, 20.81], [2.18, 6.05, 21.5], [0.73, 3.65, 22.23], [2.18, 1.23, 22.85], [0.72, 7.51, 23.5], [2.19, 5.07, 24.32], [3.65, 0.7, 2.49], [5.11, 3.15, 3.31], [3.65, 5.62, 3.96], [5.11, 8.05, 4.58], [3.65, 1.7, 5.3], [5.1, 4.16, 6.02], [3.65, 6.6, 6.66], [5.11, 0.29, 7.35], [3.65, 2.72, 8.05], [5.1, 5.15, 8.79], [3.67, 7.6, 9.35], [5.11, 1.3, 10.08], [3.65, 3.72, 10.87], [5.11, 6.09, 11.57], [3.65, 8.52, 12.1], [5.09, 2.17, 12.8], [3.83, 6.66, 14.13], [5.09, 4.14, 14.71], [3.66, 1.6, 15.23], [5.13, 8.1, 16.02], [3.63, 5.6, 16.76], [5.09, 3.14, 17.4], [3.64, 0.72, 18.07], [5.1, 7.05, 18.78], [3.64, 4.61, 19.47], [5.1, 2.19, 20.14], [3.64, 8.5, 20.81], [5.1, 6.05, 21.5], [3.64, 3.65, 22.23], [5.1, 1.23, 22.85], [3.64, 7.51, 23.5], [5.1, 5.07, 24.32], [6.56, 0.7, 2.49], [8.02, 3.16, 3.31], [6.56, 5.62, 3.98], [8.01, 8.05, 4.59], [6.56, 1.71, 5.32], [8.02, 4.16, 6.02], [6.56, 6.59, 6.69], [8.01, 0.29, 7.35], [6.56, 2.75, 8.06], [8.02, 5.15, 8.8], [6.56, 7.57, 9.41], [8.0, 1.3, 10.08], [6.56, 3.74, 10.92], [8.01, 6.09, 11.57], [6.56, 8.54, 12.13], [8.03, 2.17, 12.8], [6.55, 6.55, 14.03], [8.01, 4.14, 14.71], [6.55, 1.71, 15.23], [7.97, 8.1, 16.02], [6.55, 5.61, 16.75], [8.02, 3.14, 17.4], [6.56, 0.74, 18.06], [8.01, 7.05, 18.78], [6.56, 4.6, 19.45], [8.01, 2.19, 20.14], [6.56, 8.51, 20.81], [8.01, 6.05, 21.5], [6.56, 3.65, 22.23], [8.02, 1.23, 22.85], [6.56, 7.51, 23.5], [8.02, 5.07, 24.32], [2.18, 5.49, 13.31]], "top_of_the_easiest_route_A": [[2.19, 2.27, 0.62], [0.73, 4.65, 1.27], [2.19, 7.1, 1.82], [0.73, 2.72, 25.0], [2.19, 0.27, 25.54], [0.73, 6.65, 26.2], [5.1, 2.27, 0.62], [3.65, 4.65, 1.27], [5.1, 7.1, 1.82], [3.65, 2.72, 25.0], [5.1, 0.27, 25.54], [3.65, 6.65, 26.2], [8.02, 2.27, 0.62], [6.56, 4.65, 1.27], [8.02, 7.1, 1.82], [6.56, 2.72, 25.0], [8.02, 0.27, 25.54], [6.56, 6.65, 26.2], [0.73, 0.7, 2.5], [2.18, 3.15, 3.31], [0.73, 5.63, 3.97], [2.18, 8.05, 4.6], [0.73, 1.7, 5.32], [2.18, 4.16, 6.02], [0.72, 6.6, 6.69], [2.18, 0.28, 7.37], [0.72, 2.75, 8.05], [2.17, 5.15, 8.79], [0.71, 7.57, 9.41], [2.18, 1.29, 10.07], [0.73, 3.74, 10.88], [2.19, 6.09, 11.58], [0.74, 8.53, 12.1], [2.17, 2.16, 12.8], [0.72, 6.52, 14.01], [2.18, 4.16, 14.68], [0.72, 1.74, 15.25], [2.17, 8.12, 15.9], [0.74, 5.64, 16.74], [2.19, 3.2, 17.4], [0.74, 0.78, 18.04], [2.19, 7.11, 18.76], [0.73, 4.65, 19.45], [2.19, 2.22, 20.13], [0.73, 8.54, 20.8], [2.2, 6.07, 21.48], [0.74, 3.67, 22.22], [2.19, 1.25, 22.85], [0.74, 7.52, 23.49], [2.19, 5.07, 24.32], [3.64, 0.7, 2.5], [5.1, 3.15, 3.32], [3.64, 5.62, 3.97], [5.1, 8.04, 4.6], [3.64, 1.7, 5.32], [5.1, 4.16, 6.02], [3.64, 6.6, 6.7], [5.09, 0.29, 7.36], [3.63, 2.74, 8.05], [5.09, 5.14, 8.78], [3.63, 7.57, 9.42], [5.08, 1.31, 10.05], [3.62, 3.74, 10.87], [5.08, 6.07, 11.57], [3.64, 8.56, 12.13], [5.08, 2.21, 12.76], [3.62, 6.57, 14.02], [5.06, 4.19, 14.66], [3.62, 1.7, 15.2], [5.05, 8.08, 16.0], [3.63, 5.66, 16.73], [5.1, 3.2, 17.39], [3.64, 0.78, 18.03], [5.1, 7.1, 18.77], [3.66, 4.65, 19.44], [5.11, 2.22, 20.13], [3.65, 8.54, 20.8], [5.11, 6.08, 21.49], [3.65, 3.67, 22.22], [5.11, 1.25, 22.84], [3.65, 7.52, 23.5], [5.11, 5.07, 24.31], [6.56, 0.7, 2.5], [8.02, 3.15, 3.32], [6.56, 5.63, 3.97], [8.02, 8.04, 4.6], [6.56, 1.7, 5.32], [8.01, 4.16, 6.01], [6.55, 6.6, 6.69], [8.01, 0.28, 7.36], [6.55, 2.74, 8.05], [8.01, 5.15, 8.78], [6.54, 7.56, 9.39], [8.03, 1.31, 10.05], [6.55, 3.74, 10.88], [8.03, 6.07, 11.58], [6.55, 8.53, 11.97], [8.03, 2.21, 12.76], [6.52, 6.44, 14.02], [8.02, 4.16, 14.68], [6.47, 1.81, 15.34], [8.06, 8.05, 16.04], [6.54, 5.66, 16.74], [8.02, 3.19, 17.4], [6.56, 0.76, 18.05], [8.03, 7.11, 18.75], [6.57, 4.65, 19.45], [8.02, 2.22, 20.13], [6.56, 8.54, 20.8], [8.03, 6.08, 21.48], [6.57, 3.67, 22.22], [8.02, 1.25, 22.85], [6.57, 7.52, 23.5], [8.02, 5.08, 24.3], [7.06, 8.77, 14.1]]}, "run_times": ["search for forms and paths on the learned potential PET-MAD, 17 runs (108 to 115 atoms): 2 to 290 s each on 8 vCPUs (AMD EPYC, Intel Xeon).", "search for forms and paths on the learned potential PET-MAD (115 atoms): 1,437 s on 16 vCPUs (AMD EPYC).", "force constants on the learned potential PET-MAD, from which DFT's optimiser starts, 14 runs (114 to 115 atoms): 29 to 60 s each on 8 vCPUs (AMD EPYC, Intel Xeon).", "r²SCAN relaxations of forms, paths and saddles in the DFT code, 26 runs (109 to 115 atoms): 175 to 3,113 s each on 16 vCPUs (AMD EPYC, AMD EPYC 9755, Intel Xeon, Intel Xeon 6975P-C).", "r²SCAN single point, with a search for lower electronic states, in the DFT code, 14 runs (108 to 115 atoms): 383 to 1,157 s each on 16 vCPUs (AMD EPYC 9755, Intel Xeon 6975P-C).", "PBEsol stresses of the perfect crystal, for its lattice, in the DFT code (1 atoms): 5 s on 16 vCPUs (AMD EPYC).", "PBEsol single point, with a search for lower electronic states, in the DFT code, 3 runs (108 to 114 atoms): 164 to 664 s each on 16 vCPUs (AMD EPYC 9755, Intel Xeon 6975P-C).", "RPBE stresses of the perfect crystal, for its lattice, in the DFT code (1 atoms): 8 s on 16 vCPUs (AMD EPYC).", "RPBE single point, with a search for lower electronic states, in the DFT code, 3 runs (108 to 114 atoms): 432 to 611 s each on 16 vCPUs (AMD EPYC 9755, Intel Xeon Platinum 8124M).", "r²SCAN relaxations of forms, paths and saddles in the DFT code, 3 runs (115 atoms): 13 to 26 s each on one H100.", "PBEsol single point, with a search for lower electronic states, in the DFT code, 9 runs (108 to 115 atoms): 24 to 35 s each on one H100.", "RPBE single point, with a search for lower electronic states, in the DFT code, 9 runs (108 to 115 atoms): 16 to 32 s each on one H100.", "r²SCAN relaxations of forms, paths and saddles in the DFT code (108 atoms): 363 s on 8 vCPUs (Intel Xeon).", "r²SCAN single point, with a search for lower electronic states, in the DFT code, 4 runs (108 to 109 atoms): 44 to 52 s each on one H100."]}